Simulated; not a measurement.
{"formula": "Fr2MnSe2", "space_group": "Ibam", "property": "magnetic ground state among collinear orders", "method": {"name": "r²SCAN+rVV10", "program": "dft", "known_error": "On insulators without a U in our tests, it told rightly whether a magnet has a net moment or is an antiferromagnet in 124 of 135, missed measured ordered moments by 0.4 μB on average, and gave an order to 9 of 22 that really have none."}, "notes": ["The moments are spins alone, and a site's is that within a sphere whose radius is about 0.4 of its atom's shortest bond.", "The values with spin–orbit coupling rest on a further run, with no atom moved and the spins started along c. All the others leave it out.", "Nearly all the compounds of Fr from which the hull is built are copies of like elements' compounds, so a missing competing phase is likelier than usual.", "Without a U, the gap in r²SCAN+rVV10 of a compound with moments on an open d shell can be several times too narrow."], "caution": "Some of these results are doubtful; see the notes after them.", "values": {"magnetic_order": "antiferromagnetic", "kind_of_order_is_decided_in_this_method": true, "net_moment_μB_per_formula_unit": 0.0, "site_moments_μB": {"Mn": [4.21, -4.21]}, "with_spin_orbit": {"sizes_of_spin_moments_μB": {"Mn": 4.21}}, "without_it_on_the_same_k_points": {"sizes_of_spin_moments_μB": {"Mn": 4.21}}, "list_of_orders": [{"order": "the ground state's order (spins opposed in all of the Mn–Mn pairs at 3.39 Å, none at 7.59 Å and none at 8.23 Å)", "energy_meV_per_magnetic_atom": -108}, {"order": "spins opposed in all of the Mn–Mn pairs at 3.39 Å, none at 7.59 Å and all at 8.23 Å", "energy_meV_per_magnetic_atom": -108}, {"order": "spins opposed in all of the Mn–Mn pairs at 3.39 Å, all at 7.59 Å and half at 8.23 Å", "energy_meV_per_magnetic_atom": -108}, {"order": "spins opposed in half of the Mn–Mn pairs at 3.39 Å, none at 7.59 Å and half at 8.23 Å", "energy_meV_per_magnetic_atom": -56}, {"order": "parallel spins", "energy_meV_per_magnetic_atom": 0}]}, "structure": {"cell": {"a": 7.63, "b": 14.608, "c": 6.661}, "sites": [["Fr", "8j", 0.1627, 0.3496, 0], ["Mn", "4a", 0, 0, 0.25], ["Se", "8j", 0.1767, 0.0949, 0]], "relaxed_in": "r²SCAN+rVV10", "starting_structure": "a guess, made by putting other elements into another crystal's structure, with its cell estimated from like compounds, by learned potentials and a fit to DFT's volumes"}, "ground_state": {"method": "r²SCAN+rVV10", "program": "dft", "energy_above_hull_meV_per_atom": 0}, "notes_on_the_results": {"notes": ["By their coarse meshes of k-points, the list's energies can be several meV off.", "Spins are opposed in all of the Mn–Mn pairs at 3.33 Å. The spins form alternating (001) layers, 3.3 Å apart.", "This is the lowest state found from eight collinear starts. The list's distances and energies, per Mn, are from rougher runs with fewer k-points, on the structure relaxed from parallel spins. With the two compared states relaxed and with the full k-points, this state lies 117 meV per Mn below parallel spins. The list leaves out further states, from −56 up."]}}